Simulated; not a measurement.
{"formula": "Ba3YSb3", "space_group": "C2/c", "property": "effective masses", "method": {"name": "r²SCAN+rVV10 without spin–orbit coupling or phonons, as the bare bands' conductivity masses, averaged over each edge's carriers at 300 K", "program": "The DFT code and BoltzTraP2 26.3.1", "known_error": "In our tests against HSE06 with spin–orbit coupling, r²SCAN's mean masses were 8% off for the electrons of 12 semiconductors and 13% off for the holes of nine, which were mostly too light."}, "notes": ["A carrier's mass is the harmonic mean over directions.", "The distance to the next band is the least at one k-point, among the states within 0.1 eV of the edge.", "Spin–orbit coupling on its heavy atoms can change the masses markedly.", "Coordinates of k are in the reciprocal axes of the conventional cell.", "The remaining notes are on the crystal's structure and ground state.", "Without spin–orbit coupling, a narrow gap in r²SCAN+rVV10 of a compound of Sb, Te, Hg or Tl can be too wide as well as too narrow."], "values": {"electron_mass_mₑ": 0.51, "electron_masses_by_direction_mₑ": {"normal to the bc plane": 0.26, "along c": 0.7, "along b": 1.8}, "electron_density_of_states_mass_mₑ": 0.66, "effective_density_of_conduction_states_at_300_K_per_cm3": 1.3e+19, "conduction_bottom_at": "zone-boundary point k = (0, 1, 0)", "distance_to_the_next_conduction_band_eV": 0.36, "hole_mass_mₑ": 0.23, "hole_masses_by_direction_mₑ": {"at 11° from a": 0.13, "at 11° from the normal to the ab plane": 0.38, "along b": 0.4}, "hole_density_of_states_mass_mₑ": 0.24, "effective_density_of_valence_states_at_300_K_per_cm3": 3e+18, "valence_top_at": "Γ", "distance_to_the_next_valence_band_eV": 0.48}, "structure": {"cell": {"a": 10.601, "b": 13.646, "c": 8.612, "beta": 119.89}, "sites": [["Ba", "4a", 0, 0, 0], ["Ba", "8f", 0.1668, 0.2925, 0.1966], ["Y", "4e", 0, 0.5591, 0.25], ["Sb", "4e", 0, 0.7873, 0.25], ["Sb", "8f", 0.2017, 0.4312, 0.5707]], "relaxed_in": "r²SCAN+rVV10", "starting_structure": "a guess, made by putting other elements into another crystal's structure, and relaxing or resizing it with learned potentials"}, "ground_state": {"method": "r²SCAN+rVV10", "program": "dft", "energy_above_hull_meV_per_atom": 0, "magnetic_order": "none"}, "run_times": {"this_property": ["r²SCAN+rVV10 single point with band energies, 6 runs (14 atoms, 45 k-points): from 22 s (bands at 33 k-points) to 2.9 min (bands at 320 k-points) on 16 vCPUs (AMD EPYC), summing to 6.0 min.", "BoltzTraP2, band interpolation and Boltzmann transport (14 atoms, 5 bands, 744 irreducible k-points): 15 s on 4 vCPUs (Intel Xeon).", "Together these used 97 vCPU-minutes."]}}